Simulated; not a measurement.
{"material": "amorphous Al₆₆Si₂₅Sc₉ oxide", "family": "silicate, aluminate and oxynitride glasses", "design": {"Al": 66, "Mg": 0, "Sr": 0, "La": 0, "Y": 0, "Sc": 9, "Ta": 0, "Ti": 0, "nitrogen": 0}, "nominal_atomic_percent": {"Al": 25.14, "Si": 9.52, "Sc": 3.43, "O": 61.91}, "method": "One small cell of this glass, which a learned potential quenched from the melt. r²SCAN in the DFT code relaxed the atoms without spin, in a cell whose volume the potential had set, and HSE06 was run on the result. A gap lies between a cell's highest filled and lowest empty levels at Γ, so tail and defect states count. The formation energy is from the elements' crystals and O₂ and N₂ molecules, with no correction. The quench is many orders of magnitude faster than any real melt's, and the glass has no hydrogen or pores, so a deposited film may be denser or lighter. This composition may crystallise or unmix when it is really melted.", "check_against_measurements": "None of these values has been checked against measurements.", "atoms_in_the_cell": {"Al": 21, "O": 50, "Sc": 3, "Si": 7}, "shows_crystalline_order": false, "formation_energy_ev_per_atom": -3.127, "r2scan_gap_ev": 4.069, "hse06_gap_ev": 5.54, "relaxation": {"converged": true, "steps": 6, "energy_change_ev": -0.081, "largest_force_left_ev_per_angstrom": 0.04}, "structure_from_the_learned_potential": {"cubic_cell_side_angstrom": 9.983, "positions_angstrom": {"Al": [[9.831, 4.43, 1.37], [6.433, 5.599, 8.018], [4.206, 7.974, 1.114], [7.483, 1.092, 3.113], [0.23, 1.474, 9.722], [2.989, 6.498, 4.298], [4.82, 9.053, 8.183], [1.357, 5.688, 6.636], [7.056, 4.094, 2.491], [4.587, 2.141, 2.911], [2.397, 8.691, 6.524], [5.254, 4.354, 4.901], [7.596, 3.258, 6.504], [3.506, 6.047, 8.36], [2.365, 2.862, 7.762], [5.378, 7.081, 6.064], [7.307, 8.917, 5.07], [7.945, 3.694, 9.665], [2.402, 3.52, 4.66], [3.264, 0.832, 0.183], [9.85, 0.933, 6.985]], "O": [[0.818, 1.992, 8.067], [8.734, 4.058, 5.523], [3.539, 2.108, 8.857], [2.132, 4.694, 7.912], [1.385, 5.114, 1.352], [7.698, 7.772, 3.751], [5.918, 3.024, 5.909], [8.418, 7.592, 1.213], [8.319, 8.756, 6.481], [4.033, 3.527, 3.892], [3.245, 6.435, 2.619], [0.742, 9.189, 6.995], [9.878, 6.636, 6.272], [7.1, 9.734, 2.108], [8.989, 5.296, 0.023], [1.34, 2.826, 3.506], [9.434, 2.933, 0.406], [9.137, 1.468, 2.929], [4.041, 0.756, 4.038], [5.777, 7.537, 1.724], [8.732, 4.656, 2.712], [1.434, 0.184, 3.526], [3.32, 6.628, 0.117], [2.839, 2.702, 6.114], [3.898, 4.275, 1.157], [2.385, 7.048, 7.2], [6.216, 0.099, 7.883], [6.462, 5.006, 3.838], [4.138, 9.244, 9.765], [8.915, 0.408, 8.985], [6.678, 4.191, 0.808], [4.358, 5.921, 5.249], [4.82, 7.32, 7.746], [6.894, 2.123, 9.417], [5.623, 8.662, 5.484], [0.152, 1.335, 5.373], [1.577, 0.737, 0.447], [1.876, 5.253, 4.977], [2.744, 8.294, 4.738], [7.526, 4.19, 8.027], [7.058, 6.821, 9.056], [9.527, 7.561, 8.715], [6.374, 2.462, 2.877], [3.698, 9.742, 6.982], [4.864, 4.86, 8.428], [6.998, 0.623, 4.741], [6.754, 6.046, 6.297], [8.127, 1.662, 7.092], [4.314, 1.683, 1.291], [3.346, 9.008, 2.194]], "Sc": [[8.266, 5.662, 4.648], [5.195, 0.872, 5.83], [4.976, 3.257, 9.886]], "Si": [[7.468, 0.97, 8.461], [2.917, 5.497, 1.334], [7.195, 8.14, 2.167], [0.476, 1.489, 3.825], [8.486, 6.836, 9.762], [9.545, 7.983, 7.153], [2.908, 9.584, 3.584]]}}, "structure_relaxed_by_dft": {"cubic_cell_side_angstrom": 9.983, "positions_angstrom": {"Al": [[9.847, 4.428, 1.366], [6.438, 5.584, 8.024], [4.206, 7.989, 1.103], [7.475, 1.103, 3.092], [0.224, 1.455, 9.741], [2.996, 6.491, 4.313], [4.812, 9.064, 8.18], [1.367, 5.694, 6.653], [7.054, 4.113, 2.469], [4.589, 2.16, 2.909], [2.387, 8.693, 6.523], [5.267, 4.359, 4.905], [7.589, 3.269, 6.502], [3.513, 6.047, 8.368], [2.368, 2.868, 7.777], [5.385, 7.077, 6.087], [7.304, 8.904, 5.039], [7.948, 3.679, 9.664], [2.403, 3.507, 4.668], [3.243, 0.848, 0.205], [9.845, 0.952, 7.009]], "O": [[0.82, 1.995, 8.091], [8.732, 4.056, 5.51], [3.524, 2.123, 8.886], [2.137, 4.701, 7.92], [1.408, 5.102, 1.375], [7.676, 7.781, 3.717], [5.914, 3.009, 5.904], [8.411, 7.609, 1.194], [8.305, 8.705, 6.448], [4.03, 3.541, 3.897], [3.283, 6.407, 2.639], [0.729, 9.187, 6.979], [9.88, 6.62, 6.278], [7.086, 9.765, 2.066], [9.001, 5.301, 0.024], [1.34, 2.811, 3.519], [9.422, 2.917, 0.421], [9.139, 1.459, 2.938], [4.04, 0.759, 4.049], [5.78, 7.544, 1.682], [8.734, 4.649, 2.706], [1.436, 0.188, 3.553], [3.327, 6.627, 0.136], [2.812, 2.707, 6.126], [3.903, 4.267, 1.147], [2.403, 7.053, 7.193], [6.205, 0.116, 7.868], [6.469, 5.013, 3.83], [4.127, 9.264, 9.758], [8.916, 0.406, 8.952], [6.677, 4.201, 0.788], [4.361, 5.918, 5.268], [4.827, 7.331, 7.76], [6.898, 2.114, 9.422], [5.627, 8.655, 5.485], [0.135, 1.352, 5.395], [1.566, 0.751, 0.491], [1.878, 5.252, 4.988], [2.757, 8.293, 4.744], [7.535, 4.185, 8.027], [7.067, 6.805, 9.052], [9.519, 7.567, 8.707], [6.373, 2.481, 2.885], [3.692, 9.756, 6.968], [4.857, 4.852, 8.424], [6.993, 0.614, 4.728], [6.739, 6.007, 6.294], [8.121, 1.678, 7.088], [4.316, 1.678, 1.304], [3.35, 9.009, 2.2]], "Sc": [[8.281, 5.63, 4.615], [5.207, 0.852, 5.8], [4.978, 3.243, 9.888]], "Si": [[7.464, 0.981, 8.446], [2.937, 5.496, 1.345], [7.193, 8.168, 2.138], [0.471, 1.489, 3.846], [8.49, 6.835, 9.761], [9.54, 7.971, 7.147], [2.907, 9.581, 3.584]]}}, "run_times": ["a learned potential's quench at 7 K/ps in LAMMPS, 4 melts to a run, 4 runs (399 atoms): 3,698 to 4,559 s each on 4 vCPUs (AMD EPYC).", "a learned potential's quench of 6 small cells in LAMMPS (79 atoms): 284 s on 4 vCPUs (AMD EPYC).", "r²SCAN relaxation, 6 runs (79 to 81 atoms): 20 to 31 s each on 16 vCPUs (AMD EPYC).", "r²SCAN single point, 6 runs (79 to 81 atoms): 6 to 9 s each on 16 vCPUs (AMD EPYC, Intel Xeon).", "HSE06 single point, 6 runs (79 to 81 atoms): 11 to 20 s each on 16 vCPUs (AMD EPYC)."]}